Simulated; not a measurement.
{"series": "Thermal ALD from Ir(acac)(CO)2 and O2", "what_changes": "the film or its face", "about": "These values are gathered from the members' own records, and the series may have further members that aren't given here. A pair of members is compared in the methods that have both. The methods disagree on it if two put it in opposite orders, each by more than any stated margin, and it's otherwise too close to tell if one is within that margin. Signs are counted likewise. A percentage is null where the mean size is within the margin. Agreement between methods doesn't show that they're right.", "quantities": [{"quantity": "the lowest temperature at which the film grows, limited or not, in K", "methods_and_checks": ["Our own mean-field simulations of thermal ALD on one face of the film, every 25 °C from 50 to 650 °C, with rate constants from plane-wave DFT: rev-vdW-DF2's structures and vibrations, and each functional's single points. Doses are 10 Pa of the precursor for 2 s and 100 Pa of each co-reactant for 10 s. optB88-vdW is close kin to rev-vdW-DF2, and RPBE has no dispersion, which can give a molecule a false barrier to landing. The model has only the film's own surface and buries free carbon only where a quantity says so, so it can miss the decomposition that ends a real window. It assumes that by-products never return, so that an uphill cycle can run, that a dose of Si or B limits itself, and that just one layer of a compound film can react in a cycle, and mixes freely. It also assumes that H and a co-reactant's own species don't crowd the precursor's, though in DFT's layers they do. Many windows rest on that, so a note gives rev-vdW-DF2's value with shared crowding where it differs. Each cycle has its own list of steps, whose choice can change a carbon-bearing precursor's growth hundreds of times, and decide whether there is any. A full layer can jam, since a step's products need their whole size in it, which can give a false lack of growth. Growth can be very sensitive to those sizes: making one residue 7% smaller cut one cycle's a hundredfold, and giving fragments that differ only in H their own sizes, in place of one, moved some onsets by over 200 K, in several functionals alike. Growth counts as the film's where it's near its composition, the precursor doesn't go on depositing with its residues, and no one foreign solid stays favoured, with over one atom a nm² of its foreign elements on the face, through all the doses (in unlimited growth, the precursor's) of the last cycle, or of most of the last ones where they swing. One usually is after some dose, so a real film may be impure. Growth doesn't count as self-limited where a longer dose of the precursor, or of a co-reactant with Al or Zn, was found to raise the deposit steeply, to several layers. All four functionals put every checked deposition from a halide, a carbonyl or RuO4 too far uphill, by about half of its enthalpy's mean size, so a lack of growth, or etching, may be false even where they agree. This model missed our pass mark against published processes (70% of each outcome right, and temperatures within 50 K, better than guessing their median and 75% in order). So did an earlier version, whose cases guided its changes. It ran at its own doses, on flat faces, and is fitted to no case, but wasn't built blind to any. Growth counted, self-limited or not, at any temperature that the paper tried, unless one foreign solid stayed favoured. The figures are rev-vdW-DF2's. Its new cases are too few for a pass. Of 6 processes that grew the metal, it grew it in 3, but all of those are just old cases with one more dose. In 6 that grew an oxide or a nitride, it grew no metal, but nothing else either. For 7 precursors, its temperatures of decomposition were a mean 219 K from the published ones (42% of the absolute temperature; +162 K with its sign), or 120 K (23%; +40 K) if their carbon can become graphite, against 85 K for guessing their median. Many of the published ones are only upper bounds, and one is disputed. On the old cases, which are no test of the changes, it grew the metal in 19 of the 24 that did (RPBE in 4, and rev-vdW-DF2 in 2 if every adsorbate crowds every other), and wrongly in 3 of the 11 that didn't. It was off by 78 K (16%; +58 K) in 18 lowest reported temperatures of growth, against 47 K for guessing, and by 267 K (50%; +255 K) in 8 of decomposition, or 126 K (24%; +37 K) with graphite, against 86 K. Temperatures outside 50 to 650 °C count as those ends, and without graphite 9 of the 15 precursors didn't decompose below 650 °C. Most of the processes that grew the metal burn the ligands of Ru, Rh or Ir, and none confirms the model's growth from a chloride, or of a silicide or an aluminide. The model also missed our pass mark on published processes for Co, Cu, Ni, Pt, W and four nitrides, with no silicide or aluminide among them. They were listed beforehand, but the model was then changed after runs on closely related cycles, and a few weren't calculated. In rev-vdW-DF2 it grew the metal in 13 of 15 that did (7 if every adsorbate crowds every other, and 4 in RPBE), though two of those were only a Cu precursor's own decomposition. The count stayed at 13 until more of nitrogen's steps were added, which made it 14, but that came after these results had been seen, so the gain is no test. It grew the metal in just 2 of 12 more that had been set aside as poorer tests. It grew a conducting nitride in 2 of 10 that did, and only from 450 °C. Of 28 that gave an oxide, another nitride or nothing, it wrongly grew the conductor in 11 (4 with that crowding), and nothing in 14. With O₂ or O₃ as the only co-reactant, all 12 processes of Co, Cu, Ni and W really gave oxides, but it gave the metal in 7. It was off by a mean 122 K (23% of the absolute temperature; +89 K with its sign) in 11 lowest reported temperatures of growth, most of all on the nitrides, against 79 K for guessing their median. In 11 temperatures of decomposition, many only bounds and none on Cu or Ni, it was off by 264 K (51%; +264 K), or 135 K (26%; +84 K) with graphite, against 66 K. Those figures count as 650 °C the 2 that didn't grow below that, and the 7 that didn't decompose (1 with graphite)."], "members": [{"member": "Ir(100)", "note": "None up to 923 K in RPBE. Perhaps lower in rev-vdW-DF2 and optB88-vdW. With shared crowding, 573 K. At 225 °C rev-vdW-DF2 favours solid C after Ir(acac)(CO)2, by 1.21 eV an atom; and IrO2 after O2, by 0.49 eV an atom. The model keeps such atoms on top, for another dose to remove, so a real film may be less pure, or that solid. The precursor's carbon has no sink in the model's main runs, so any that stays shuts the face, and limits the growth by assumption. A lack of deposition by the precursor alone, or a window's upper end, is therefore no sign that it's stable. In the other limit, if its carbon can also become graphite with no barrier, which may be too easy, the precursor alone first goes on depositing at 175 °C in rev-vdW-DF2. Only bare C atoms and chains become graphite, so any other fragments can jam the face, and delay that by over 100 K. IrO2 or IrO3 leaves as fast as its vapour pressure in the model allows at 325 to 650 °C in rev-vdW-DF2; 500 to 650 °C in r²SCAN+rVV10; 350 to 650 °C in optB88-vdW. That rate is an upper bound, and the pressure can be several powers of ten off, so any etching, onset or end of growth there is unsure. Up to 400 °C the film is etched as IrO3 in only some functionals (400 °C in rev-vdW-DF2; 50 to 400 °C in RPBE), so that may be their error. At 50 °C that gas's vapour pressure is about 1e-21 Pa in rev-vdW-DF2, 1e-30 Pa in r²SCAN+rVV10, 1e-22 Pa in optB88-vdW and 1e2 Pa in RPBE.", "rev-vdW-DF2": 323.0, "r²SCAN+rVV10": 348.0, "optB88-vdW": 323.0}, {"member": "Ir(111)", "note": "None up to 923 K in RPBE. With shared crowding, none. The cycles already deposit from 423 K in rev-vdW-DF2 (solid C), 423 K in r²SCAN+rVV10 (solid C) and 473 K in optB88-vdW (solid C), and only the favouring of that solid keeps this from counting. How much of it would form wasn't calculated. At 250 °C rev-vdW-DF2 favours solid C after Ir(acac)(CO)2, by 1.01 eV an atom; and IrO2 after O2, by 0.46 eV an atom. The model keeps such atoms on top, for another dose to remove, so a real film may be less pure, or that solid. The precursor's carbon has no sink in the model's main runs, so any that stays shuts the face, and limits the growth by assumption. A lack of deposition by the precursor alone, or a window's upper end, is therefore no sign that it's stable. In the other limit, if its carbon can also become graphite with no barrier, which may be too easy, the precursor alone first goes on depositing at 175 °C in rev-vdW-DF2. Only bare C atoms and chains become graphite, so any other fragments can jam the face, and delay that by over 100 K. IrO2 or IrO3 leaves as fast as its vapour pressure in the model allows at 325 to 650 °C in rev-vdW-DF2; 500 to 650 °C in r²SCAN+rVV10; 325 to 650 °C in optB88-vdW. That rate is an upper bound, and the pressure can be several powers of ten off, so any etching, onset or end of growth there is unsure. Such swings need the model's uniform layer, and may not be real. Up to 400 °C the film is etched as IrO3 in only some functionals (50 to 400 °C in RPBE), so that may be their error. At 50 °C that gas's vapour pressure is about 1e-21 Pa in rev-vdW-DF2, 1e-30 Pa in r²SCAN+rVV10, 1e-22 Pa in optB88-vdW and 1e2 Pa in RPBE.", "rev-vdW-DF2": 473.0, "r²SCAN+rVV10": 523.0, "optB88-vdW": 523.0}, {"member": "Ir(211)", "note": "None up to 923 K in RPBE. With shared crowding, 623 K. The cycles already deposit from 473 K in r²SCAN+rVV10 (solid C) and 498 K in optB88-vdW (solid IrO2), and only the favouring of that solid keeps this from counting. How much of it would form wasn't calculated. At 300 °C rev-vdW-DF2 favours solid C after Ir(acac)(CO)2, by 1.11 eV an atom; and IrO2 after O2, by 0.42 eV an atom. The model keeps such atoms on top, for another dose to remove, so a real film may be less pure, or that solid. In the model all sites are alike, and each fragment and top has the best place that was found, so on this face every site can act as the step's edge, and the terraces have no paths of their own. As the precursor lands, a ligand already lets go of much of its hold on the metal, so its binding includes that, and its first barriers aren't those of the whole molecule. Whether a search finds such a form is partly chance, and can make similar precursors' binding differ by over 2 eV. The precursor's carbon has no sink in the model's main runs, so any that stays shuts the face, and limits the growth by assumption. A lack of deposition by the precursor alone, or a window's upper end, is therefore no sign that it's stable. In the other limit, if its carbon can also become graphite with no barrier, which may be too easy, the precursor alone first goes on depositing at 200 °C in rev-vdW-DF2. Only bare C atoms and chains become graphite, so any other fragments can jam the face, and delay that by over 100 K. IrO2 or IrO3 leaves as fast as its vapour pressure in the model allows at 325 to 650 °C in rev-vdW-DF2; 500 to 650 °C in r²SCAN+rVV10; 325 to 650 °C in optB88-vdW. That rate is an upper bound, and the pressure can be several powers of ten off, so any etching, onset or end of growth there is unsure. Up to 400 °C the film is etched as IrO3 in only some functionals (400 °C in rev-vdW-DF2; 100 to 400 °C in RPBE), so that may be their error. At 100 °C that gas's vapour pressure is about 1e-16 Pa in rev-vdW-DF2, 1e-25 Pa in r²SCAN+rVV10, 1e-17 Pa in optB88-vdW and 1e3 Pa in RPBE. It's crowded by its footprint, a rough rule on which the growth can depend strongly.", "rev-vdW-DF2": 473.0, "r²SCAN+rVV10": 498.0, "optB88-vdW": 523.0}], "agreement": {"margin": 25.0, "all methods": {"on_each_member's_sign": {"agree": 3, "disagree": 0}, "on_each_pair's_order": {"agree": 2, "disagree": 0, "too_close_to_tell": 1}}, "r²SCAN+rVV10 against rev-vdW-DF2": {"on_each_member's_sign": {"agree": 3, "disagree": 0}, "on_each_pair's_order": {"agree": 2, "disagree": 0, "too_close_to_tell": 1}, "mean_difference": 33.3, "mean_absolute_difference_as_percent_of_the_mean_size": 7.9, "mean_absolute_difference_in_changes_between_members_as_percent_of_their_mean_size": 16.7}, "optB88-vdW against rev-vdW-DF2": {"on_each_member's_sign": {"agree": 3, "disagree": 0}, "on_each_pair's_order": {"agree": 2, "disagree": 0, "too_close_to_tell": 1}, "mean_difference": 33.3, "mean_absolute_difference_as_percent_of_the_mean_size": 7.9, "mean_absolute_difference_in_changes_between_members_as_percent_of_their_mean_size": 33.3}}}, {"quantity": "the lowest temperature at which the precursor by itself goes on depositing its metal, or a carbide, nitride, oxide or phosphide of it, in K", "methods_and_checks": ["Our own mean-field simulations of thermal ALD on one face of the film, every 25 °C from 50 to 650 °C, with rate constants from plane-wave DFT: rev-vdW-DF2's structures and vibrations, and each functional's single points. Doses are 10 Pa of the precursor for 2 s and 100 Pa of each co-reactant for 10 s. optB88-vdW is close kin to rev-vdW-DF2, and RPBE has no dispersion, which can give a molecule a false barrier to landing. The model has only the film's own surface and buries free carbon only where a quantity says so, so it can miss the decomposition that ends a real window. It assumes that by-products never return, so that an uphill cycle can run, that a dose of Si or B limits itself, and that just one layer of a compound film can react in a cycle, and mixes freely. It also assumes that H and a co-reactant's own species don't crowd the precursor's, though in DFT's layers they do. Many windows rest on that, so a note gives rev-vdW-DF2's value with shared crowding where it differs. Each cycle has its own list of steps, whose choice can change a carbon-bearing precursor's growth hundreds of times, and decide whether there is any. A full layer can jam, since a step's products need their whole size in it, which can give a false lack of growth. Growth can be very sensitive to those sizes: making one residue 7% smaller cut one cycle's a hundredfold, and giving fragments that differ only in H their own sizes, in place of one, moved some onsets by over 200 K, in several functionals alike. Growth counts as the film's where it's near its composition, the precursor doesn't go on depositing with its residues, and no one foreign solid stays favoured, with over one atom a nm² of its foreign elements on the face, through all the doses (in unlimited growth, the precursor's) of the last cycle, or of most of the last ones where they swing. One usually is after some dose, so a real film may be impure. Growth doesn't count as self-limited where a longer dose of the precursor, or of a co-reactant with Al or Zn, was found to raise the deposit steeply, to several layers. All four functionals put every checked deposition from a halide, a carbonyl or RuO4 too far uphill, by about half of its enthalpy's mean size, so a lack of growth, or etching, may be false even where they agree. This model missed our pass mark against published processes (70% of each outcome right, and temperatures within 50 K, better than guessing their median and 75% in order). So did an earlier version, whose cases guided its changes. It ran at its own doses, on flat faces, and is fitted to no case, but wasn't built blind to any. Growth counted, self-limited or not, at any temperature that the paper tried, unless one foreign solid stayed favoured. The figures are rev-vdW-DF2's. Its new cases are too few for a pass. Of 6 processes that grew the metal, it grew it in 3, but all of those are just old cases with one more dose. In 6 that grew an oxide or a nitride, it grew no metal, but nothing else either. For 7 precursors, its temperatures of decomposition were a mean 219 K from the published ones (42% of the absolute temperature; +162 K with its sign), or 120 K (23%; +40 K) if their carbon can become graphite, against 85 K for guessing their median. Many of the published ones are only upper bounds, and one is disputed. On the old cases, which are no test of the changes, it grew the metal in 19 of the 24 that did (RPBE in 4, and rev-vdW-DF2 in 2 if every adsorbate crowds every other), and wrongly in 3 of the 11 that didn't. It was off by 78 K (16%; +58 K) in 18 lowest reported temperatures of growth, against 47 K for guessing, and by 267 K (50%; +255 K) in 8 of decomposition, or 126 K (24%; +37 K) with graphite, against 86 K. Temperatures outside 50 to 650 °C count as those ends, and without graphite 9 of the 15 precursors didn't decompose below 650 °C. Most of the processes that grew the metal burn the ligands of Ru, Rh or Ir, and none confirms the model's growth from a chloride, or of a silicide or an aluminide. The model also missed our pass mark on published processes for Co, Cu, Ni, Pt, W and four nitrides, with no silicide or aluminide among them. They were listed beforehand, but the model was then changed after runs on closely related cycles, and a few weren't calculated. In rev-vdW-DF2 it grew the metal in 13 of 15 that did (7 if every adsorbate crowds every other, and 4 in RPBE), though two of those were only a Cu precursor's own decomposition. The count stayed at 13 until more of nitrogen's steps were added, which made it 14, but that came after these results had been seen, so the gain is no test. It grew the metal in just 2 of 12 more that had been set aside as poorer tests. It grew a conducting nitride in 2 of 10 that did, and only from 450 °C. Of 28 that gave an oxide, another nitride or nothing, it wrongly grew the conductor in 11 (4 with that crowding), and nothing in 14. With O₂ or O₃ as the only co-reactant, all 12 processes of Co, Cu, Ni and W really gave oxides, but it gave the metal in 7. It was off by a mean 122 K (23% of the absolute temperature; +89 K with its sign) in 11 lowest reported temperatures of growth, most of all on the nitrides, against 79 K for guessing their median. In 11 temperatures of decomposition, many only bounds and none on Cu or Ni, it was off by 264 K (51%; +264 K), or 135 K (26%; +84 K) with graphite, against 66 K. Those figures count as 650 °C the 2 that didn't grow below that, and the 7 that didn't decompose (1 with graphite)."], "members": [{"member": "Ir(100)", "note": "No temperature can be given in rev-vdW-DF2, r²SCAN+rVV10, optB88-vdW and RPBE. The precursor's carbon has no sink in the model's main runs, so any that stays shuts the face, and limits the growth by assumption. A lack of deposition by the precursor alone, or a window's upper end, is therefore no sign that it's stable. In the other limit, if its carbon can also become graphite with no barrier, which may be too easy, the precursor alone first goes on depositing at 175 °C in rev-vdW-DF2. Only bare C atoms and chains become graphite, so any other fragments can jam the face, and delay that by over 100 K."}, {"member": "Ir(111)", "note": "No temperature can be given in RPBE. The precursor's carbon has no sink in the model's main runs, so any that stays shuts the face, and limits the growth by assumption. A lack of deposition by the precursor alone, or a window's upper end, is therefore no sign that it's stable. In the other limit, if its carbon can also become graphite with no barrier, which may be too easy, the precursor alone first goes on depositing at 175 °C in rev-vdW-DF2. Only bare C atoms and chains become graphite, so any other fragments can jam the face, and delay that by over 100 K.", "rev-vdW-DF2": 573.0, "r²SCAN+rVV10": 598.0, "optB88-vdW": 573.0}, {"member": "Ir(211)", "note": "No temperature can be given in RPBE. With shared crowding, 648 K. In the model all sites are alike, and each fragment and top has the best place that was found, so on this face every site can act as the step's edge, and the terraces have no paths of their own. As the precursor lands, a ligand already lets go of much of its hold on the metal, so its binding includes that, and its first barriers aren't those of the whole molecule. Whether a search finds such a form is partly chance, and can make similar precursors' binding differ by over 2 eV. The precursor's carbon has no sink in the model's main runs, so any that stays shuts the face, and limits the growth by assumption. A lack of deposition by the precursor alone, or a window's upper end, is therefore no sign that it's stable. In the other limit, if its carbon can also become graphite with no barrier, which may be too easy, the precursor alone first goes on depositing at 200 °C in rev-vdW-DF2. Only bare C atoms and chains become graphite, so any other fragments can jam the face, and delay that by over 100 K.", "rev-vdW-DF2": 898.0, "r²SCAN+rVV10": 823.0, "optB88-vdW": 523.0}], "agreement": {"margin": 25.0, "all methods": {"on_each_member's_sign": {"agree": 2, "disagree": 0}, "on_each_pair's_order": {"agree": 0, "disagree": 1}}, "r²SCAN+rVV10 against rev-vdW-DF2": {"on_each_member's_sign": {"agree": 2, "disagree": 0}, "on_each_pair's_order": {"agree": 1, "disagree": 0}, "mean_difference": -25.0, "mean_absolute_difference_as_percent_of_the_mean_size": 6.8, "mean_absolute_difference_in_changes_between_members_as_percent_of_their_mean_size": 30.8}, "optB88-vdW against rev-vdW-DF2": {"on_each_member's_sign": {"agree": 2, "disagree": 0}, "on_each_pair's_order": {"agree": 0, "disagree": 1}, "mean_difference": -188.0, "mean_absolute_difference_as_percent_of_the_mean_size": 25.5, "mean_absolute_difference_in_changes_between_members_as_percent_of_their_mean_size": 115.4}}}, {"quantity": "the lowest temperature at which one dose of the precursor by itself leaves a C atom a nm² in broken ligands, in K", "methods_and_checks": ["Our own mean-field simulations of thermal ALD on one face of the film, every 25 °C from 50 to 650 °C, with rate constants from plane-wave DFT: rev-vdW-DF2's structures and vibrations, and each functional's single points. Doses are 10 Pa of the precursor for 2 s and 100 Pa of each co-reactant for 10 s. optB88-vdW is close kin to rev-vdW-DF2, and RPBE has no dispersion, which can give a molecule a false barrier to landing. The model has only the film's own surface and buries free carbon only where a quantity says so, so it can miss the decomposition that ends a real window. It assumes that by-products never return, so that an uphill cycle can run, that a dose of Si or B limits itself, and that just one layer of a compound film can react in a cycle, and mixes freely. It also assumes that H and a co-reactant's own species don't crowd the precursor's, though in DFT's layers they do. Many windows rest on that, so a note gives rev-vdW-DF2's value with shared crowding where it differs. Each cycle has its own list of steps, whose choice can change a carbon-bearing precursor's growth hundreds of times, and decide whether there is any. A full layer can jam, since a step's products need their whole size in it, which can give a false lack of growth. Growth can be very sensitive to those sizes: making one residue 7% smaller cut one cycle's a hundredfold, and giving fragments that differ only in H their own sizes, in place of one, moved some onsets by over 200 K, in several functionals alike. Growth counts as the film's where it's near its composition, the precursor doesn't go on depositing with its residues, and no one foreign solid stays favoured, with over one atom a nm² of its foreign elements on the face, through all the doses (in unlimited growth, the precursor's) of the last cycle, or of most of the last ones where they swing. One usually is after some dose, so a real film may be impure. Growth doesn't count as self-limited where a longer dose of the precursor, or of a co-reactant with Al or Zn, was found to raise the deposit steeply, to several layers. All four functionals put every checked deposition from a halide, a carbonyl or RuO4 too far uphill, by about half of its enthalpy's mean size, so a lack of growth, or etching, may be false even where they agree. This model missed our pass mark against published processes (70% of each outcome right, and temperatures within 50 K, better than guessing their median and 75% in order). So did an earlier version, whose cases guided its changes. It ran at its own doses, on flat faces, and is fitted to no case, but wasn't built blind to any. Growth counted, self-limited or not, at any temperature that the paper tried, unless one foreign solid stayed favoured. The figures are rev-vdW-DF2's. Its new cases are too few for a pass. Of 6 processes that grew the metal, it grew it in 3, but all of those are just old cases with one more dose. In 6 that grew an oxide or a nitride, it grew no metal, but nothing else either. For 7 precursors, its temperatures of decomposition were a mean 219 K from the published ones (42% of the absolute temperature; +162 K with its sign), or 120 K (23%; +40 K) if their carbon can become graphite, against 85 K for guessing their median. Many of the published ones are only upper bounds, and one is disputed. On the old cases, which are no test of the changes, it grew the metal in 19 of the 24 that did (RPBE in 4, and rev-vdW-DF2 in 2 if every adsorbate crowds every other), and wrongly in 3 of the 11 that didn't. It was off by 78 K (16%; +58 K) in 18 lowest reported temperatures of growth, against 47 K for guessing, and by 267 K (50%; +255 K) in 8 of decomposition, or 126 K (24%; +37 K) with graphite, against 86 K. Temperatures outside 50 to 650 °C count as those ends, and without graphite 9 of the 15 precursors didn't decompose below 650 °C. Most of the processes that grew the metal burn the ligands of Ru, Rh or Ir, and none confirms the model's growth from a chloride, or of a silicide or an aluminide. The model also missed our pass mark on published processes for Co, Cu, Ni, Pt, W and four nitrides, with no silicide or aluminide among them. They were listed beforehand, but the model was then changed after runs on closely related cycles, and a few weren't calculated. In rev-vdW-DF2 it grew the metal in 13 of 15 that did (7 if every adsorbate crowds every other, and 4 in RPBE), though two of those were only a Cu precursor's own decomposition. The count stayed at 13 until more of nitrogen's steps were added, which made it 14, but that came after these results had been seen, so the gain is no test. It grew the metal in just 2 of 12 more that had been set aside as poorer tests. It grew a conducting nitride in 2 of 10 that did, and only from 450 °C. Of 28 that gave an oxide, another nitride or nothing, it wrongly grew the conductor in 11 (4 with that crowding), and nothing in 14. With O₂ or O₃ as the only co-reactant, all 12 processes of Co, Cu, Ni and W really gave oxides, but it gave the metal in 7. It was off by a mean 122 K (23% of the absolute temperature; +89 K with its sign) in 11 lowest reported temperatures of growth, most of all on the nitrides, against 79 K for guessing their median. In 11 temperatures of decomposition, many only bounds and none on Cu or Ni, it was off by 264 K (51%; +264 K), or 135 K (26%; +84 K) with graphite, against 66 K. Those figures count as 650 °C the 2 that didn't grow below that, and the 7 that didn't decompose (1 with graphite)."], "members": [{"member": "Ir(100)", "note": "Perhaps lower in rev-vdW-DF2, r²SCAN+rVV10, optB88-vdW and RPBE. The precursor's carbon has no sink in the model's main runs, so any that stays shuts the face, and limits the growth by assumption. A lack of deposition by the precursor alone, or a window's upper end, is therefore no sign that it's stable. In the other limit, if its carbon can also become graphite with no barrier, which may be too easy, the precursor alone first goes on depositing at 175 °C in rev-vdW-DF2. Only bare C atoms and chains become graphite, so any other fragments can jam the face, and delay that by over 100 K.", "rev-vdW-DF2": 323.0, "r²SCAN+rVV10": 323.0, "optB88-vdW": 323.0, "RPBE": 323.0}, {"member": "Ir(111)", "note": "None up to 923 K in RPBE. Perhaps lower in rev-vdW-DF2, r²SCAN+rVV10 and optB88-vdW. The precursor's carbon has no sink in the model's main runs, so any that stays shuts the face, and limits the growth by assumption. A lack of deposition by the precursor alone, or a window's upper end, is therefore no sign that it's stable. In the other limit, if its carbon can also become graphite with no barrier, which may be too easy, the precursor alone first goes on depositing at 175 °C in rev-vdW-DF2. Only bare C atoms and chains become graphite, so any other fragments can jam the face, and delay that by over 100 K.", "rev-vdW-DF2": 323.0, "r²SCAN+rVV10": 323.0, "optB88-vdW": 323.0}, {"member": "Ir(211)", "note": "Perhaps lower in rev-vdW-DF2, r²SCAN+rVV10, optB88-vdW and RPBE. In the model all sites are alike, and each fragment and top has the best place that was found, so on this face every site can act as the step's edge, and the terraces have no paths of their own. As the precursor lands, a ligand already lets go of much of its hold on the metal, so its binding includes that, and its first barriers aren't those of the whole molecule. Whether a search finds such a form is partly chance, and can make similar precursors' binding differ by over 2 eV. The precursor's carbon has no sink in the model's main runs, so any that stays shuts the face, and limits the growth by assumption. A lack of deposition by the precursor alone, or a window's upper end, is therefore no sign that it's stable. In the other limit, if its carbon can also become graphite with no barrier, which may be too easy, the precursor alone first goes on depositing at 200 °C in rev-vdW-DF2. Only bare C atoms and chains become graphite, so any other fragments can jam the face, and delay that by over 100 K.", "rev-vdW-DF2": 323.0, "r²SCAN+rVV10": 323.0, "optB88-vdW": 323.0, "RPBE": 323.0}], "agreement": {"margin": 25.0, "all methods but RPBE": {"on_each_member's_sign": {"agree": 3, "disagree": 0}, "on_each_pair's_order": {"agree": 0, "disagree": 0, "too_close_to_tell": 3}}, "all methods": {"on_each_member's_sign": {"agree": 3, "disagree": 0}, "on_each_pair's_order": {"agree": 0, "disagree": 0, "too_close_to_tell": 3}}, "r²SCAN+rVV10 against rev-vdW-DF2": {"on_each_member's_sign": {"agree": 3, "disagree": 0}, "on_each_pair's_order": {"agree": 0, "disagree": 0, "too_close_to_tell": 3}, "mean_difference": 0.0, "mean_absolute_difference_as_percent_of_the_mean_size": 0.0, "mean_absolute_difference_in_changes_between_members_as_percent_of_their_mean_size": null}, "optB88-vdW against rev-vdW-DF2": {"on_each_member's_sign": {"agree": 3, "disagree": 0}, "on_each_pair's_order": {"agree": 0, "disagree": 0, "too_close_to_tell": 3}, "mean_difference": 0.0, "mean_absolute_difference_as_percent_of_the_mean_size": 0.0, "mean_absolute_difference_in_changes_between_members_as_percent_of_their_mean_size": null}, "RPBE against rev-vdW-DF2": {"on_each_member's_sign": {"agree": 2, "disagree": 0}, "on_each_pair's_order": {"agree": 0, "disagree": 0, "too_close_to_tell": 1}, "mean_difference": 0.0, "mean_absolute_difference_as_percent_of_the_mean_size": 0.0, "mean_absolute_difference_in_changes_between_members_as_percent_of_their_mean_size": null}}}, {"quantity": "the lowest temperature at which the precursor by itself goes on depositing if its carbon can also become graphite with no barrier, in K", "methods_and_checks": ["Our own mean-field simulations of thermal ALD on one face of the film, every 25 °C from 50 to 650 °C, with rate constants from plane-wave DFT: rev-vdW-DF2's structures and vibrations, and each functional's single points. Doses are 10 Pa of the precursor for 2 s and 100 Pa of each co-reactant for 10 s. optB88-vdW is close kin to rev-vdW-DF2, and RPBE has no dispersion, which can give a molecule a false barrier to landing. The model has only the film's own surface and buries free carbon only where a quantity says so, so it can miss the decomposition that ends a real window. It assumes that by-products never return, so that an uphill cycle can run, that a dose of Si or B limits itself, and that just one layer of a compound film can react in a cycle, and mixes freely. It also assumes that H and a co-reactant's own species don't crowd the precursor's, though in DFT's layers they do. Many windows rest on that, so a note gives rev-vdW-DF2's value with shared crowding where it differs. Each cycle has its own list of steps, whose choice can change a carbon-bearing precursor's growth hundreds of times, and decide whether there is any. A full layer can jam, since a step's products need their whole size in it, which can give a false lack of growth. Growth can be very sensitive to those sizes: making one residue 7% smaller cut one cycle's a hundredfold, and giving fragments that differ only in H their own sizes, in place of one, moved some onsets by over 200 K, in several functionals alike. Growth counts as the film's where it's near its composition, the precursor doesn't go on depositing with its residues, and no one foreign solid stays favoured, with over one atom a nm² of its foreign elements on the face, through all the doses (in unlimited growth, the precursor's) of the last cycle, or of most of the last ones where they swing. One usually is after some dose, so a real film may be impure. Growth doesn't count as self-limited where a longer dose of the precursor, or of a co-reactant with Al or Zn, was found to raise the deposit steeply, to several layers. All four functionals put every checked deposition from a halide, a carbonyl or RuO4 too far uphill, by about half of its enthalpy's mean size, so a lack of growth, or etching, may be false even where they agree. This model missed our pass mark against published processes (70% of each outcome right, and temperatures within 50 K, better than guessing their median and 75% in order). So did an earlier version, whose cases guided its changes. It ran at its own doses, on flat faces, and is fitted to no case, but wasn't built blind to any. Growth counted, self-limited or not, at any temperature that the paper tried, unless one foreign solid stayed favoured. The figures are rev-vdW-DF2's. Its new cases are too few for a pass. Of 6 processes that grew the metal, it grew it in 3, but all of those are just old cases with one more dose. In 6 that grew an oxide or a nitride, it grew no metal, but nothing else either. For 7 precursors, its temperatures of decomposition were a mean 219 K from the published ones (42% of the absolute temperature; +162 K with its sign), or 120 K (23%; +40 K) if their carbon can become graphite, against 85 K for guessing their median. Many of the published ones are only upper bounds, and one is disputed. On the old cases, which are no test of the changes, it grew the metal in 19 of the 24 that did (RPBE in 4, and rev-vdW-DF2 in 2 if every adsorbate crowds every other), and wrongly in 3 of the 11 that didn't. It was off by 78 K (16%; +58 K) in 18 lowest reported temperatures of growth, against 47 K for guessing, and by 267 K (50%; +255 K) in 8 of decomposition, or 126 K (24%; +37 K) with graphite, against 86 K. Temperatures outside 50 to 650 °C count as those ends, and without graphite 9 of the 15 precursors didn't decompose below 650 °C. Most of the processes that grew the metal burn the ligands of Ru, Rh or Ir, and none confirms the model's growth from a chloride, or of a silicide or an aluminide. The model also missed our pass mark on published processes for Co, Cu, Ni, Pt, W and four nitrides, with no silicide or aluminide among them. They were listed beforehand, but the model was then changed after runs on closely related cycles, and a few weren't calculated. In rev-vdW-DF2 it grew the metal in 13 of 15 that did (7 if every adsorbate crowds every other, and 4 in RPBE), though two of those were only a Cu precursor's own decomposition. The count stayed at 13 until more of nitrogen's steps were added, which made it 14, but that came after these results had been seen, so the gain is no test. It grew the metal in just 2 of 12 more that had been set aside as poorer tests. It grew a conducting nitride in 2 of 10 that did, and only from 450 °C. Of 28 that gave an oxide, another nitride or nothing, it wrongly grew the conductor in 11 (4 with that crowding), and nothing in 14. With O₂ or O₃ as the only co-reactant, all 12 processes of Co, Cu, Ni and W really gave oxides, but it gave the metal in 7. It was off by a mean 122 K (23% of the absolute temperature; +89 K with its sign) in 11 lowest reported temperatures of growth, most of all on the nitrides, against 79 K for guessing their median. In 11 temperatures of decomposition, many only bounds and none on Cu or Ni, it was off by 264 K (51%; +264 K), or 135 K (26%; +84 K) with graphite, against 66 K. Those figures count as 650 °C the 2 that didn't grow below that, and the 7 that didn't decompose (1 with graphite)."], "members": [{"member": "Ir(100)", "note": "With shared crowding, 473 K. The precursor's carbon has no sink in the model's main runs, so any that stays shuts the face, and limits the growth by assumption. A lack of deposition by the precursor alone, or a window's upper end, is therefore no sign that it's stable. In the other limit, if its carbon can also become graphite with no barrier, which may be too easy, the precursor alone first goes on depositing at 175 °C in rev-vdW-DF2. Only bare C atoms and chains become graphite, so any other fragments can jam the face, and delay that by over 100 K.", "rev-vdW-DF2": 448.0, "r²SCAN+rVV10": 448.0, "optB88-vdW": 473.0, "RPBE": 448.0}, {"member": "Ir(111)", "note": "The precursor's carbon has no sink in the model's main runs, so any that stays shuts the face, and limits the growth by assumption. A lack of deposition by the precursor alone, or a window's upper end, is therefore no sign that it's stable. In the other limit, if its carbon can also become graphite with no barrier, which may be too easy, the precursor alone first goes on depositing at 175 °C in rev-vdW-DF2. Only bare C atoms and chains become graphite, so any other fragments can jam the face, and delay that by over 100 K.", "rev-vdW-DF2": 448.0, "r²SCAN+rVV10": 473.0, "optB88-vdW": 448.0, "RPBE": 523.0}, {"member": "Ir(211)", "note": "In the model all sites are alike, and each fragment and top has the best place that was found, so on this face every site can act as the step's edge, and the terraces have no paths of their own. As the precursor lands, a ligand already lets go of much of its hold on the metal, so its binding includes that, and its first barriers aren't those of the whole molecule. Whether a search finds such a form is partly chance, and can make similar precursors' binding differ by over 2 eV. The precursor's carbon has no sink in the model's main runs, so any that stays shuts the face, and limits the growth by assumption. A lack of deposition by the precursor alone, or a window's upper end, is therefore no sign that it's stable. In the other limit, if its carbon can also become graphite with no barrier, which may be too easy, the precursor alone first goes on depositing at 200 °C in rev-vdW-DF2. Only bare C atoms and chains become graphite, so any other fragments can jam the face, and delay that by over 100 K.", "rev-vdW-DF2": 473.0, "r²SCAN+rVV10": 498.0, "optB88-vdW": 498.0, "RPBE": 448.0}], "agreement": {"margin": 25.0, "all methods but RPBE": {"on_each_member's_sign": {"agree": 3, "disagree": 0}, "on_each_pair's_order": {"agree": 0, "disagree": 0, "too_close_to_tell": 3}}, "all methods": {"on_each_member's_sign": {"agree": 3, "disagree": 0}, "on_each_pair's_order": {"agree": 0, "disagree": 1, "too_close_to_tell": 2}}, "r²SCAN+rVV10 against rev-vdW-DF2": {"on_each_member's_sign": {"agree": 3, "disagree": 0}, "on_each_pair's_order": {"agree": 0, "disagree": 0, "too_close_to_tell": 3}, "mean_difference": 16.7, "mean_absolute_difference_as_percent_of_the_mean_size": 3.7, "mean_absolute_difference_in_changes_between_members_as_percent_of_their_mean_size": null}, "optB88-vdW against rev-vdW-DF2": {"on_each_member's_sign": {"agree": 3, "disagree": 0}, "on_each_pair's_order": {"agree": 0, "disagree": 0, "too_close_to_tell": 3}, "mean_difference": 16.7, "mean_absolute_difference_as_percent_of_the_mean_size": 3.7, "mean_absolute_difference_in_changes_between_members_as_percent_of_their_mean_size": null}, "RPBE against rev-vdW-DF2": {"on_each_member's_sign": {"agree": 3, "disagree": 0}, "on_each_pair's_order": {"agree": 0, "disagree": 0, "too_close_to_tell": 3}, "mean_difference": 16.7, "mean_absolute_difference_as_percent_of_the_mean_size": 7.3, "mean_absolute_difference_in_changes_between_members_as_percent_of_their_mean_size": null}}}, {"quantity": "the width of the film's window of self-limited growth up to 400 °C, in K (25 for each temperature in it)", "methods_and_checks": ["Our own mean-field simulations of thermal ALD on one face of the film, every 25 °C from 50 to 650 °C, with rate constants from plane-wave DFT: rev-vdW-DF2's structures and vibrations, and each functional's single points. Doses are 10 Pa of the precursor for 2 s and 100 Pa of each co-reactant for 10 s. optB88-vdW is close kin to rev-vdW-DF2, and RPBE has no dispersion, which can give a molecule a false barrier to landing. The model has only the film's own surface and buries free carbon only where a quantity says so, so it can miss the decomposition that ends a real window. It assumes that by-products never return, so that an uphill cycle can run, that a dose of Si or B limits itself, and that just one layer of a compound film can react in a cycle, and mixes freely. It also assumes that H and a co-reactant's own species don't crowd the precursor's, though in DFT's layers they do. Many windows rest on that, so a note gives rev-vdW-DF2's value with shared crowding where it differs. Each cycle has its own list of steps, whose choice can change a carbon-bearing precursor's growth hundreds of times, and decide whether there is any. A full layer can jam, since a step's products need their whole size in it, which can give a false lack of growth. Growth can be very sensitive to those sizes: making one residue 7% smaller cut one cycle's a hundredfold, and giving fragments that differ only in H their own sizes, in place of one, moved some onsets by over 200 K, in several functionals alike. Growth counts as the film's where it's near its composition, the precursor doesn't go on depositing with its residues, and no one foreign solid stays favoured, with over one atom a nm² of its foreign elements on the face, through all the doses (in unlimited growth, the precursor's) of the last cycle, or of most of the last ones where they swing. One usually is after some dose, so a real film may be impure. Growth doesn't count as self-limited where a longer dose of the precursor, or of a co-reactant with Al or Zn, was found to raise the deposit steeply, to several layers. All four functionals put every checked deposition from a halide, a carbonyl or RuO4 too far uphill, by about half of its enthalpy's mean size, so a lack of growth, or etching, may be false even where they agree. This model missed our pass mark against published processes (70% of each outcome right, and temperatures within 50 K, better than guessing their median and 75% in order). So did an earlier version, whose cases guided its changes. It ran at its own doses, on flat faces, and is fitted to no case, but wasn't built blind to any. Growth counted, self-limited or not, at any temperature that the paper tried, unless one foreign solid stayed favoured. The figures are rev-vdW-DF2's. Its new cases are too few for a pass. Of 6 processes that grew the metal, it grew it in 3, but all of those are just old cases with one more dose. In 6 that grew an oxide or a nitride, it grew no metal, but nothing else either. For 7 precursors, its temperatures of decomposition were a mean 219 K from the published ones (42% of the absolute temperature; +162 K with its sign), or 120 K (23%; +40 K) if their carbon can become graphite, against 85 K for guessing their median. Many of the published ones are only upper bounds, and one is disputed. On the old cases, which are no test of the changes, it grew the metal in 19 of the 24 that did (RPBE in 4, and rev-vdW-DF2 in 2 if every adsorbate crowds every other), and wrongly in 3 of the 11 that didn't. It was off by 78 K (16%; +58 K) in 18 lowest reported temperatures of growth, against 47 K for guessing, and by 267 K (50%; +255 K) in 8 of decomposition, or 126 K (24%; +37 K) with graphite, against 86 K. Temperatures outside 50 to 650 °C count as those ends, and without graphite 9 of the 15 precursors didn't decompose below 650 °C. Most of the processes that grew the metal burn the ligands of Ru, Rh or Ir, and none confirms the model's growth from a chloride, or of a silicide or an aluminide. The model also missed our pass mark on published processes for Co, Cu, Ni, Pt, W and four nitrides, with no silicide or aluminide among them. They were listed beforehand, but the model was then changed after runs on closely related cycles, and a few weren't calculated. In rev-vdW-DF2 it grew the metal in 13 of 15 that did (7 if every adsorbate crowds every other, and 4 in RPBE), though two of those were only a Cu precursor's own decomposition. The count stayed at 13 until more of nitrogen's steps were added, which made it 14, but that came after these results had been seen, so the gain is no test. It grew the metal in just 2 of 12 more that had been set aside as poorer tests. It grew a conducting nitride in 2 of 10 that did, and only from 450 °C. Of 28 that gave an oxide, another nitride or nothing, it wrongly grew the conductor in 11 (4 with that crowding), and nothing in 14. With O₂ or O₃ as the only co-reactant, all 12 processes of Co, Cu, Ni and W really gave oxides, but it gave the metal in 7. It was off by a mean 122 K (23% of the absolute temperature; +89 K with its sign) in 11 lowest reported temperatures of growth, most of all on the nitrides, against 79 K for guessing their median. In 11 temperatures of decomposition, many only bounds and none on Cu or Ni, it was off by 264 K (51%; +264 K), or 135 K (26%; +84 K) with graphite, against 66 K. Those figures count as 650 °C the 2 that didn't grow below that, and the 7 that didn't decompose (1 with graphite)."], "members": [{"member": "Ir(100)", "note": "With shared crowding, 100 K. At 225 °C rev-vdW-DF2 favours solid C after Ir(acac)(CO)2, by 1.21 eV an atom; and IrO2 after O2, by 0.49 eV an atom. The model keeps such atoms on top, for another dose to remove, so a real film may be less pure, or that solid. The precursor's carbon has no sink in the model's main runs, so any that stays shuts the face, and limits the growth by assumption. A lack of deposition by the precursor alone, or a window's upper end, is therefore no sign that it's stable. In the other limit, if its carbon can also become graphite with no barrier, which may be too easy, the precursor alone first goes on depositing at 175 °C in rev-vdW-DF2. Only bare C atoms and chains become graphite, so any other fragments can jam the face, and delay that by over 100 K. IrO2 or IrO3 leaves as fast as its vapour pressure in the model allows at 325 to 650 °C in rev-vdW-DF2; 500 to 650 °C in r²SCAN+rVV10; 350 to 650 °C in optB88-vdW. That rate is an upper bound, and the pressure can be several powers of ten off, so any etching, onset or end of growth there is unsure. Up to 400 °C the film is etched as IrO3 in only some functionals (400 °C in rev-vdW-DF2; 50 to 400 °C in RPBE), so that may be their error. At 50 °C that gas's vapour pressure is about 1e-21 Pa in rev-vdW-DF2, 1e-30 Pa in r²SCAN+rVV10, 1e-22 Pa in optB88-vdW and 1e2 Pa in RPBE.", "rev-vdW-DF2": 350.0, "r²SCAN+rVV10": 350.0, "optB88-vdW": 375.0, "RPBE": 0.0}, {"member": "Ir(111)", "note": "With shared crowding, 0 K. The precursor's own deposition leaves 0 K of rev-vdW-DF2's window if its carbon can also become graphite with no barrier. At 250 °C rev-vdW-DF2 favours solid C after Ir(acac)(CO)2, by 1.01 eV an atom; and IrO2 after O2, by 0.46 eV an atom. The model keeps such atoms on top, for another dose to remove, so a real film may be less pure, or that solid. The precursor's carbon has no sink in the model's main runs, so any that stays shuts the face, and limits the growth by assumption. A lack of deposition by the precursor alone, or a window's upper end, is therefore no sign that it's stable. In the other limit, if its carbon can also become graphite with no barrier, which may be too easy, the precursor alone first goes on depositing at 175 °C in rev-vdW-DF2. Only bare C atoms and chains become graphite, so any other fragments can jam the face, and delay that by over 100 K. IrO2 or IrO3 leaves as fast as its vapour pressure in the model allows at 325 to 650 °C in rev-vdW-DF2; 500 to 650 °C in r²SCAN+rVV10; 325 to 650 °C in optB88-vdW. That rate is an upper bound, and the pressure can be several powers of ten off, so any etching, onset or end of growth there is unsure. Such swings need the model's uniform layer, and may not be real. Up to 400 °C the film is etched as IrO3 in only some functionals (50 to 400 °C in RPBE), so that may be their error. At 50 °C that gas's vapour pressure is about 1e-21 Pa in rev-vdW-DF2, 1e-30 Pa in r²SCAN+rVV10, 1e-22 Pa in optB88-vdW and 1e2 Pa in RPBE.", "optB88-vdW": 100.0, "RPBE": 0.0}, {"member": "Ir(211)", "note": "With shared crowding, 25 K. The precursor's own deposition leaves 0 K of rev-vdW-DF2's window if its carbon can also become graphite with no barrier. At 300 °C rev-vdW-DF2 favours solid C after Ir(acac)(CO)2, by 1.11 eV an atom; and IrO2 after O2, by 0.42 eV an atom. The model keeps such atoms on top, for another dose to remove, so a real film may be less pure, or that solid. In the model all sites are alike, and each fragment and top has the best place that was found, so on this face every site can act as the step's edge, and the terraces have no paths of their own. As the precursor lands, a ligand already lets go of much of its hold on the metal, so its binding includes that, and its first barriers aren't those of the whole molecule. Whether a search finds such a form is partly chance, and can make similar precursors' binding differ by over 2 eV. The precursor's carbon has no sink in the model's main runs, so any that stays shuts the face, and limits the growth by assumption. A lack of deposition by the precursor alone, or a window's upper end, is therefore no sign that it's stable. In the other limit, if its carbon can also become graphite with no barrier, which may be too easy, the precursor alone first goes on depositing at 200 °C in rev-vdW-DF2. Only bare C atoms and chains become graphite, so any other fragments can jam the face, and delay that by over 100 K. IrO2 or IrO3 leaves as fast as its vapour pressure in the model allows at 325 to 650 °C in rev-vdW-DF2; 500 to 650 °C in r²SCAN+rVV10; 325 to 650 °C in optB88-vdW. That rate is an upper bound, and the pressure can be several powers of ten off, so any etching, onset or end of growth there is unsure. Up to 400 °C the film is etched as IrO3 in only some functionals (400 °C in rev-vdW-DF2; 100 to 400 °C in RPBE), so that may be their error. At 100 °C that gas's vapour pressure is about 1e-16 Pa in rev-vdW-DF2, 1e-25 Pa in r²SCAN+rVV10, 1e-17 Pa in optB88-vdW and 1e3 Pa in RPBE. It's crowded by its footprint, a rough rule on which the growth can depend strongly.", "rev-vdW-DF2": 200.0, "r²SCAN+rVV10": 200.0, "optB88-vdW": 50.0, "RPBE": 0.0}]}]}